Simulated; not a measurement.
{"formula": "Li4Gd3Si4", "space_group": "Immm", "property": "magnetic ground state among collinear orders", "method": {"name": "r²SCAN", "program": "dft", "known_error": "On compounds whose moments are Gd's in our tests, it told rightly whether a magnet has a net moment or is an antiferromagnet in 74 of 88, and gave a net moment to 14 of the 68 antiferromagnets. Its competing phases and elements may have used any of our builds. Put on one zero, their energies agreed within 0.13 meV per atom in nine of ten, but about one magnetic run in fifty ended in another state."}, "notes": ["The moments are spins alone, and a site's is that within a sphere whose radius is about 0.4 of its atom's shortest bond.", "A label such as Gd1 counts that element's sites, in the structure's order.", "r²SCAN can choose the wrong magnetic order in a metal."], "caution": "Some of these results are doubtful; see the notes after them.", "structure": {"cell": {"a": 4.325, "b": 6.652, "c": 14.331}, "sites": [["Li", "8l", 0, 0.3084, 0.3282], ["Gd", "2a", 0, 0, 0], ["Gd", "4j", 0.5, 0, 0.3697], ["Si", "4h", 0, 0.1785, 0.5], ["Si", "4i", 0, 0, 0.2123]], "relaxed_in": "r²SCAN", "starting_structure": "a guess, made by putting other elements into another crystal's structure, and relaxing or resizing it with learned potentials"}, "values": {"magnetic_order": "antiferromagnetic", "kind_of_order_is_decided_in_this_method": false, "net_moment_μB_per_formula_unit": 0.0, "site_moments_μB": {"Gd1": [7.11, -7.11], "Gd2": [7.11, -7.11], "Si1": [0.07, -0.07]}, "list_of_orders": [{"order": "the ground state's order (spins opposed in none of the Gd2–Gd2 pairs at 3.73 Å, none of the Gd1–Gd2 pairs at 3.81 Å, all of the Gd2–Gd2 pairs at 5.25 Å, all of the Gd1–Gd2 pairs at 5.72 Å and none at 5.77 Å)", "energy_meV_per_magnetic_atom": -10.3}, {"order": "spins opposed in none of the Gd2–Gd2 pairs at 3.73 Å, all of the Gd1–Gd2 pairs at 3.81 Å, half of the Gd2–Gd2 pairs at 5.25 Å, half of the Gd1–Gd2 pairs at 5.72 Å and none at 5.77 Å", "energy_meV_per_magnetic_atom": -7.5}, {"order": "spins opposed in all of the Gd2–Gd2 pairs at 3.73 Å, half of the Gd1–Gd2 pairs at 3.81 Å, half of the Gd2–Gd2 pairs at 5.25 Å, all of the Gd1–Gd2 pairs at 5.72 Å and half at 5.77 Å", "energy_meV_per_magnetic_atom": -6.7}, {"order": "parallel spins", "energy_meV_per_magnetic_atom": 0}]}, "ground_state": {"method": "r²SCAN", "program": "dft", "energy_above_hull_meV_per_atom": 6}, "notes_on_the_results": {"notes": ["By their coarse meshes of k-points, the list's energies can be several meV off.", "The magnetic order is undecided, since the lowest states are too close to rank with confidence. One of them has a net moment of 7.0 μB per formula unit, and the values are for another. Spins are parallel out to 4.32 Å, and opposed in all of the Gd2–Gd2 pairs at 5.25 Å and in none at 5.71 Å. The spins form (001) layers 1.9 to 3.4 Å apart, three up and three down.", "This is the lowest state found from 12 collinear starts. The list's distances and energies, per Gd, are from rougher runs with fewer k-points, on the structure relaxed from parallel spins. With the full k-points, and relaxed only where that promised a gain, this state lies 9.7 meV per Gd below parallel spins. Relaxing this order promised next to no gain, so its structure is the one to which the parallel start relaxed. The list leaves out further states, from −6.5 up."]}}